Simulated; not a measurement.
{"reaction": "WCl6 + AlH(CH3)2 → WHCl5 + Al(CH3)2Cl", "what": "Exchange of ligands in the gas: Cl on W changes places with H on the Al of AlH(CH3)2.", "about": "One reaction of two uncharged molecules in the gas. The first is a precursor for atomic layer or chemical vapour deposition, a fragment of one or the product of its earlier exchanges, and the other a co-reactant, etchant, by-product or radical that it may meet. Such reactions run where doses overlap, and are only analogues of those on a surface. The reaction was listed by rule, so the same pair may react faster in another way, and its molecules may never have been made. Each is taken as a monomer, though some, such as BH3 and many of Al's, dimerise. Formulas show which atoms are joined, and no multiple bonds.", "method": {"program": "PySCF 2.15.1, in Gaussian basis sets with density fitting. Elements beyond Kr have scalar-relativistic core potentials, and lighter ones no relativity.", "search": "The learned potential OrbMol-v2 searched each molecule's shapes, conformers and spins. It sought the path from random guesses with the bonds half made, and by drawing the free molecules together, and followed each saddle down on both sides. Isomers of one complex are taken to interconvert freely.", "structures": "The lowest few forms of each molecule and the lowest path's saddles were relaxed in ωB97X-D3(BJ), in def2-TZVP with def2-SVP on C and H. So were that path's intermediates, and the reactants' complex and the deepest one where the potential binds them by over 34 kJ/mol, in one whole spin. That functional also gave the harmonic vibrations (by finite differences), the dipoles, the Mayer bond orders and the Hirshfeld charges, whose free atoms are spherical, spin-restricted Hartree–Fock ones.", "energies": "Single points on those structures in def2-TZVPD, with no counterpoise correction. ωB97M-V is the main method, and each molecule has the spin that is lowest in it. Open shells are unrestricted, and so is a singlet saddle, pair's complex or molecule with a partly filled d shell, where ωB97X-D3(BJ) finds that lower. Those states were tested for stability only in that functional, from which the others start. The d⁰ molecules of Cr, Ru and Os were tested too, unless a doubt says otherwise, but are taken as open shells only where all four functionals prefer that by 8 kJ/mol or more, since exact exchange favours it. Other singlet molecules are restricted and untested. r²SCAN has no exact exchange, and usually puts barriers too low. Spin–orbit coupling is left out, but for the levels of free O, OH and halogen atoms, which are from separate first-order PBE0 runs in our DFT code.", "CCSD(T)": "On restricted Hartree–Fock orbitals with a frozen core, in def2-TZVPP, plus MP2's change on going to def2-QZVPP. It isn't extrapolated to a complete basis. Transition metals' outer s and p shells, and the d shells of Ga to Br and In to I, are correlated in these valence bases with no counterpoise correction, which overbinds their saddles and complexes (by up to 26 kJ/mol, or 39%, in a few tests in MP2).", "thermal_terms": "Ideal gases at 1 bar, of rigid rotors with unscaled harmonic vibrations, each in one conformer. The entropy of modes under about 100 cm⁻¹ is damped by Grimme's formula. All the methods share these terms.", "rates": "Transition-state theory from the free reactants over each saddle, with Eckart's tunnelling. That is in series with their meeting, as hard spheres 5 Å across, and with the products' parting, by detailed balance with such a meeting (or for a single product, with its falling apart at kT/h). They're forward rates, in the limit of high pressure, with any complex in a steady state. An error of 10 kJ/mol changes one eightfold at 300 °C. The shared entropies' error can be tenfold too, and isn't in the spread."}, "known_errors": ["Against measurements on small molecules, ωB97M-V missed three of our five marks. Its reaction enthalpies are off by 7 kJ/mol on average (8%) in 27 cases with no transition metal, which passed, and by 20 (24%) in 14 with one, which missed. Its 16 rates of abstraction are off threefold on average, which passed. Its 12 other rates are off twentyfold, and their changes between like cases by 106%, which missed. The worst are its only two of transition metals: Ti(NMe2)4 with NH3 is ten million times too slow, for no known reason, and Fe(CO)4 with H2, which changes spin, 20,000 times too fast. Its 20 activation energies are off by 7 kJ/mol (42%), which missed. In that order CCSD(T), which lacks that Ti case, is off by 6%, 16%, elevenfold, eightfold and 21%. Four more cases have no calculated rate. Nearly all the rates are of silanes and germanes, and none is of Mo, W, Ru, Rh or Ir, nor of an exchange between centres, a silylation, an addition to an oxo or a transfer of O.", "In 47 random cases with a rate, most of them small, a separate search from other random starts gave one over ten times higher in 1 (2%), by 300,000 times, and over ten times lower in 2.", "DFT refines only the potential's lowest saddle for a stage, unless that fails. "], "molecules": {"WCl6": {"spin": "singlet", "reacting_bonds": ["W–Cl 2.27 Å, order 1.17"], "charges_e": ["W +0.57"], "dipole_D": 0.01, "symmetry_number": 24}, "AlH(CH3)2": {"spin": "singlet", "reacting_bonds": ["Al–H 1.59 Å, order 0.94"], "charges_e": ["Al +0.55"], "dipole_D": 0.75, "symmetry_number": 2}, "WHCl5": {"spin": "singlet", "reacting_bonds": ["W–H 1.65 Å, order 0.87"], "charges_e": ["W +0.53"], "dipole_D": 0.9, "symmetry_number": 1}, "Al(CH3)2Cl": {"spin": "singlet", "reacting_bonds": ["Al–Cl 2.11 Å, order 1.14"], "charges_e": ["Al +0.58"], "dipole_D": 2.18, "symmetry_number": 2}}, "reaction_enthalpy_at_298_K_kJ_mol": {"ωB97M-V": -105.3, "PW6B95-D3(BJ)": -85.3, "PBE0-D3(BJ)": -88.3, "r²SCAN-D4": -73.1, "CCSD(T)": -96.2, "range": "32.2 kJ/mol, 36% of their mean size", "signs": "agree"}, "of_which_zero_point_kJ_mol": 7.9, "reaction_entropy_at_298_K_J_mol_K": 32.8, "ωB97M-V_reaction_free_energy_at_1_bar_kJ_mol": {"100 °C": -117.7, "200 °C": -121.0, "300 °C": -124.3, "400 °C": -127.5}, "paths": [{"whole_spin": "singlet", "tries": 128, "path": "The lowest found. A lower one may exist.", "stages": [{"imaginary_mode_cm-1": "141i", "enthalpy_over_the_free_reactants_at_298_K_kJ_mol": {"ωB97M-V": 11.9, "PW6B95-D3(BJ)": 9.3, "PBE0-D3(BJ)": 11.2, "r²SCAN-D4": 17.2, "range": "7.9 kJ/mol, 64% of their mean size", "signs": "agree"}, "of_which_zero_point_kJ_mol": 5.4, "entropy_at_298_K_J_mol_K": -158.6, "parting": ["W–Cl 2.42 Å, order 0.77", "Al–H 1.60 Å, order 0.82"], "forming": ["W–H 3.12 Å, order 0.13", "Al–Cl 2.46 Å, order 0.33"], "charge_on_the_first_reactants_atoms_e": 0.25, "structure_Å": "W 0.00 0.00 0.00; Cl 1.32 0.87 -1.66; Cl -1.94 0.80 -0.78; Cl 0.27 2.29 0.73; Cl 0.29 -1.81 -1.37; Cl -1.21 -1.52 1.17; Cl 1.65 -0.34 1.48; Al -0.96 2.32 2.86; C 0.53 2.64 4.09; H 0.18 2.64 5.14; H 1.00 3.62 3.91; H 1.31 1.87 4.01; C -2.28 3.70 2.44; H -2.97 3.86 3.29; H -1.81 4.68 2.23; H -2.90 3.44 1.56; H -1.42 0.80 2.66"}], "lowest_complexes_found": [{"what": "the products' complex", "enthalpy_over_the_free_reactants_at_298_K_kJ_mol": {"ωB97M-V": -163.8, "PW6B95-D3(BJ)": -145.4, "PBE0-D3(BJ)": -152.5, "r²SCAN-D4": -133.4, "range": "30.4 kJ/mol, 20% of their mean size", "signs": "agree"}, "entropy_at_298_K_J_mol_K": -145.0, "parting": ["W–Cl 3.78 Å, order 0.04", "Al–H 2.79 Å, order 0.00"], "forming": ["W–H 1.66 Å, order 0.79", "Al–Cl 2.18 Å, order 0.91"], "other_bonds_between_the_two": ["Cl–Al 2.42 Å, order 0.45"], "charge_on_the_first_reactants_atoms_e": 0.01}]}], "rates": {"°C": [100, 200, 300, 400], "log10_rate_constant_cm3_per_molecule_and_s": {"ωB97M-V": [-16.4, -15.9, -15.5, -15.2], "PW6B95-D3(BJ)": [-16.0, -15.6, -15.3, -15.1], "PBE0-D3(BJ)": [-16.3, -15.8, -15.5, -15.2], "r²SCAN-D4": [-17.1, -16.5, -16.0, -15.7], "range": [1.1, 0.9, 0.7, 0.6]}, "ωB97M-V_log10_chance_per_collision": [-6.9, -6.4, -6.1, -5.9], "ωB97M-V_limited_at_300_°C_by": "a saddle", "ωB97M-V_tunnelling_factor_at_the_highest_saddle": [1.0, 1.0, 1.0, 1.0]}, "run_times": ["search over shapes, conformers and spins, with the learned potential OrbMol-v2, 4 runs (7 to 10 atoms): 15 to 28 s each on 4 vCPUs (AMD EPYC).", "ωB97X-D3(BJ) relaxations and vibrations, and single points in four functionals, in PySCF, 2 runs (7 atoms): 543 to 561 s each on 8 vCPUs (AMD EPYC).", "ωB97X-D3(BJ) relaxations and vibrations, and single points in four functionals, in PySCF, 2 runs (10 atoms): 106 to 141 s each on 4 vCPUs (AMD EPYC).", "search for a reaction's path, with the learned potential OrbMol-v2, 2 runs (17 atoms): 359 to 420 s each on 16 vCPUs (AMD EPYC, Intel Xeon).", "ωB97X-D3(BJ) saddle search and vibrations, and single points in four functionals, in PySCF (17 atoms): 1,572 s on 16 vCPUs (AMD EPYC).", "ωB97X-D3(BJ) relaxation of a complex, its vibrations, and single points in four functionals, in PySCF (17 atoms): 2,788 s on 16 vCPUs (Intel Xeon).", "CCSD(T) in a triple-zeta basis, and MP2 in that and a quadruple-zeta one, in PySCF, 2 runs (7 atoms): 1,155 to 1,409 s each on 16 vCPUs (AMD EPYC).", "CCSD(T) in a triple-zeta basis, and MP2 in that and a quadruple-zeta one, in PySCF (10 atoms): 158 s on 4 vCPUs (AMD EPYC).", "CCSD(T) in a triple-zeta basis, and MP2 in that and a quadruple-zeta one, in PySCF (10 atoms): 167 s on 8 vCPUs (AMD EPYC)."]}